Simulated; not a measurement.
{"reaction": "Ir(acac)(CO)2 + SiH4 → IrH(SiH3)(acac)(CO)2", "what": "Oxidative addition in the gas: the metal inserts into the Si–H bond of SiH4.", "abbreviations": {"acac": "acetylacetonate, C5H7O2"}, "about": "One reaction of two uncharged molecules in the gas. The first is a precursor for atomic layer or chemical vapour deposition, a fragment of one or the product of its earlier exchanges, and the other a co-reactant, etchant, by-product or radical that it may meet. Such reactions run where doses overlap, and are only analogues of those on a surface. The reaction was listed by rule, so the same pair may react faster in another way, and its molecules may never have been made. Each is taken as a monomer, though some, such as BH3 and many of Al's, dimerise. Formulas show which atoms are joined, and no multiple bonds.", "method": {"program": "PySCF 2.15.1, in Gaussian basis sets with density fitting. Elements beyond Kr have scalar-relativistic core potentials, and lighter ones no relativity.", "search": "The learned potential OrbMol-v2 searched each molecule's shapes, conformers and spins. It sought the path from random guesses with the bonds half made, and by drawing the free molecules together, and followed each saddle down on both sides. Isomers of one complex are taken to interconvert freely.", "structures": "The lowest few forms of each molecule and the lowest path's saddles were relaxed in ωB97X-D3(BJ), in def2-TZVP with def2-SVP on C and H. So were that path's intermediates, and the reactants' complex and the deepest one where the potential binds them by over 34 kJ/mol, in one whole spin. That functional also gave the harmonic vibrations (by finite differences), the dipoles, the Mayer bond orders and the Hirshfeld charges, whose free atoms are spherical, spin-restricted Hartree–Fock ones.", "energies": "Single points on those structures in def2-TZVPD, with no counterpoise correction. ωB97M-V is the main method, and each molecule has the spin that is lowest in it. Open shells are unrestricted, and so is a singlet saddle, pair's complex or molecule with a partly filled d shell, where ωB97X-D3(BJ) finds that lower. Those states were tested for stability only in that functional, from which the others start. The d⁰ molecules of Cr, Ru and Os were tested too, unless a doubt says otherwise, but are taken as open shells only where all four functionals prefer that by 8 kJ/mol or more, since exact exchange favours it. Other singlet molecules are restricted and untested. r²SCAN has no exact exchange, and usually puts barriers too low. Spin–orbit coupling is left out, but for the levels of free O, OH and halogen atoms, which are from separate first-order PBE0 runs in our DFT code.", "thermal_terms": "Ideal gases at 1 bar, of rigid rotors with unscaled harmonic vibrations, each in one conformer. The entropy of modes under about 100 cm⁻¹ is damped by Grimme's formula. All the methods share these terms.", "rates": "Transition-state theory from the free reactants over each saddle, with Eckart's tunnelling. That is in series with their meeting, as hard spheres 5 Å across, and with the products' parting, by detailed balance with such a meeting (or for a single product, with its falling apart at kT/h). They're forward rates, in the limit of high pressure, with any complex in a steady state. An error of 10 kJ/mol changes one eightfold at 300 °C. The shared entropies' error can be tenfold too, and isn't in the spread."}, "known_errors": ["Against measurements on small molecules, ωB97M-V missed three of our five marks. Its reaction enthalpies are off by 7 kJ/mol on average (8%) in 27 cases with no transition metal, which passed, and by 20 (24%) in 14 with one, which missed. Its 16 rates of abstraction are off threefold on average, which passed. Its 12 other rates are off twentyfold, and their changes between like cases by 106%, which missed. The worst are its only two of transition metals: Ti(NMe2)4 with NH3 is ten million times too slow, for no known reason, and Fe(CO)4 with H2, which changes spin, 20,000 times too fast. Its 20 activation energies are off by 7 kJ/mol (42%), which missed. In that order CCSD(T), which lacks that Ti case, is off by 6%, 16%, elevenfold, eightfold and 21%. Four more cases have no calculated rate. Nearly all the rates are of silanes and germanes, and none is of Mo, W, Ru, Rh or Ir, nor of an exchange between centres, a silylation, an addition to an oxo or a transfer of O.", "In 47 random cases with a rate, most of them small, a separate search from other random starts gave one over ten times higher in 1 (2%), by 300,000 times, and over ten times lower in 2.", "DFT refines only the potential's lowest saddle for a stage, unless that fails. "], "molecules": {"Ir(acac)(CO)2": {"spin": "singlet", "charges_e": ["Ir +0.09"], "dipole_D": 4.24, "symmetry_number": 2}, "SiH4": {"spin": "singlet", "reacting_bonds": ["Si–H 1.48 Å, order 0.96"], "charges_e": ["Si +0.29"], "dipole_D": 0.0, "symmetry_number": 12}, "IrH(SiH3)(acac)(CO)2": {"spin": "singlet", "reacting_bonds": ["Ir–Si 2.36 Å, order 0.93", "Ir–H 1.61 Å, order 0.82"], "charges_e": ["Ir +0.13"], "dipole_D": 3.62, "symmetry_number": 1}}, "the_parted_bond_in_the_product": "Si–H 2.66 Å, order 0.07", "reaction_enthalpy_at_298_K_kJ_mol": {"ωB97M-V": -36.0, "PW6B95-D3(BJ)": -16.8, "PBE0-D3(BJ)": -29.6, "r²SCAN-D4": -29.3, "range": "19.2 kJ/mol, 69% of their mean size", "signs": "agree"}, "of_which_zero_point_kJ_mol": 5.8, "reaction_entropy_at_298_K_J_mol_K": -126.5, "ωB97M-V_reaction_free_energy_at_1_bar_kJ_mol": {"100 °C": 12.0, "200 °C": 25.5, "300 °C": 39.0, "400 °C": 52.3}, "paths": [{"whole_spin": "singlet", "tries": 160, "path": "The lowest found. A lower one may exist.", "stages": [{"saddle_between": "the reactants' complex and the product, by descents in DFT", "imaginary_mode_cm-1": "189i", "enthalpy_over_the_free_reactants_at_298_K_kJ_mol": {"ωB97M-V": 57.3, "PW6B95-D3(BJ)": 62.7, "PBE0-D3(BJ)": 52.4, "r²SCAN-D4": 52.3, "range": "10.4 kJ/mol, 19% of their mean size", "signs": "agree"}, "of_which_zero_point_kJ_mol": 3.1, "entropy_at_298_K_J_mol_K": -134.1, "parting": ["Si–H 1.60 Å, order 0.70"], "forming": ["Ir–Si 2.58 Å, order 0.45", "Ir–H 1.88 Å, order 0.24"], "charge_on_the_first_reactants_atoms_e": 0.03, "structure_Å": "Ir 0.00 0.00 0.00; C -0.50 -4.19 1.00; H -1.31 -4.43 0.29; H 0.44 -4.51 0.53; H -0.66 -4.74 1.93; C -0.47 -2.70 1.21; O -0.28 -2.03 0.13; C -0.67 -2.18 2.49; H -0.82 -2.91 3.29; C -0.82 -0.81 2.84; C -1.24 -0.46 4.25; H -0.54 0.27 4.66; H -2.23 0.01 4.21; H -1.29 -1.34 4.91; O -0.66 0.17 2.07; C -0.59 -0.07 -1.76; O -0.94 -0.16 -2.85; C 0.19 1.84 -0.13; O 0.31 2.98 -0.18; Si 2.53 -0.47 -0.20; H 2.39 -1.61 -1.14; H 1.53 -0.34 1.04; H 2.92 0.79 -0.88; H 3.67 -0.81 0.69"}]}], "rates": {"°C": [100, 200, 300, 400], "log10_rate_constant_cm3_per_molecule_and_s": {"ωB97M-V": [-21.5, -19.7, -18.5, -17.6], "PW6B95-D3(BJ)": [-22.3, -20.3, -19.0, -18.1], "PBE0-D3(BJ)": [-20.8, -19.2, -18.1, -17.3], "r²SCAN-D4": [-20.8, -19.2, -18.0, -17.2], "range": [1.5, 1.1, 1.0, 0.9]}, "ωB97M-V_log10_chance_per_collision": [-12.1, -10.4, -9.2, -8.4], "ωB97M-V_limited_at_300_°C_by": "a saddle", "ωB97M-V_tunnelling_factor_at_the_highest_saddle": [1.0, 1.0, 1.0, 1.0]}, "doubts": ["A single product has to lose its energy in collisions, so at a reactor's low pressure the rate can be far lower, or the product may fall apart in another way."], "run_times": ["search over shapes, conformers and spins, with the learned potential OrbMol-v2, 3 runs (5 to 24 atoms): 13 to 186 s each on 4 vCPUs (AMD EPYC, Intel Xeon).", "ωB97X-D3(BJ) relaxations and vibrations, and single points in four functionals, in PySCF, 2 runs (19 to 24 atoms): 1,615 to 3,913 s each on 16 vCPUs (AMD EPYC).", "ωB97X-D3(BJ) relaxations and vibrations, and single points in four functionals, in PySCF (5 atoms): 24 s on 4 vCPUs (AMD EPYC).", "search for a reaction's path, with the learned potential OrbMol-v2, 2 runs (24 atoms): 696 to 1,154 s each on 16 vCPUs (AMD EPYC, Intel Xeon).", "ωB97X-D3(BJ) saddle search and vibrations, and single points in four functionals, in PySCF (24 atoms): 5,936 s on 16 vCPUs (AMD EPYC)."]}